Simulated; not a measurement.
{"formula": "BaCe2Si2S8", "space_group": "Cc", "property": "magnetic ground state among collinear orders", "method": {"name": "r²SCAN+rVV10", "program": "dft", "known_error": "On compounds of Ce, Yb and the actinides in our tests, it told rightly whether a magnet has a net moment or is an antiferromagnet in 29 of 41, and gave moments to 30 of 43 that have no magnetic order. Its competing phases and elements may have used any of our builds. Put on one zero, their energies agreed within 0.13 meV per atom in nine of ten, but about one magnetic run in fifty ended in another state."}, "notes": ["The moments are spins alone, and a site's is that within a sphere whose radius is about 0.4 of its atom's shortest bond.", "A label such as Ce1 counts that element's sites, in the structure's order.", "r²SCAN leaves the 4f electron of trivalent Ce at the Fermi level, which can make an insulator a metal. A partly filled 4f shell has several states in r²SCAN, and a calculation can end in one that is up to 0.1 eV per atom above the lowest.", "The moment on Ce is the spin alone, without the orbital moment, which opposes the spin and is usually larger."], "caution": "Some of these results are doubtful; see the notes after them.", "structure": {"cell": {"a": 15.465, "b": 9.276, "c": 10.284, "beta": 118.57}, "sites": [["Ba", "4a", 0, 0.073, 0], ["Ce", "4a", 0.1742, 0.443, 0.4846], ["Ce", "4a", 0.3293, 0.0962, 0.9871], ["Si", "4a", 0.0885, 0.2698, 0.7214], ["Si", "4a", 0.2592, 0.2376, 0.2578], ["S", "4a", 0.0057, 0.4036, 0.7873], ["S", "4a", 0.0104, 0.2727, 0.4841], ["S", "4a", 0.1076, 0.0648, 0.8182], ["S", "4a", 0.1197, 0.3325, 0.1823], ["S", "4a", 0.235, 0.3482, 0.7934], ["S", "4a", 0.2614, 0.0221, 0.1911], ["S", "4a", 0.3274, 0.2358, 0.4947], ["S", "4a", 0.3332, 0.3625, 0.1655]], "relaxed_in": "r²SCAN+rVV10", "starting_structure": "a guess, made by putting other elements into another crystal's structure, and relaxing or resizing it with learned potentials"}, "values": {"magnetic_order": "ferromagnetic", "kind_of_order_is_decided_in_this_method": false, "net_moment_μB_per_formula_unit": 2.0, "magnetisation_T": 0.072, "site_moments_μB": {"Ce1": 0.99, "Ce2": 0.99}}, "ground_state": {"method": "r²SCAN+rVV10", "program": "dft", "energy_above_hull_meV_per_atom": 0}, "notes_on_the_results": {"notes": ["The lowest orders that were compared lie within 1 meV per magnetic atom of each other, so in this method the crystal would order only below about 10 K, if at all, unless other pairs of spins couple more strongly.", "The magnetic order is undecided, since the lowest states are too close to rank with confidence. One of them has opposed spins and no net moment, and the values are for another. The pairs that S bridges at over 140° are Ce–S–Ce at 5.44 Å (142°) and 5.53 Å (145°).", "No state is clearly lower than this one, of those found from 12 collinear starts. With the full k-points, and relaxed only where that promised a gain, the best other state, in which the share of pairs that are opposed is all of Ce1–Ce2 at 4.90 Å, all at 5.36 Å, none of Ce2–Ce2 at 5.44 Å, all of Ce1–Ce2 at 5.53 Å and all at 5.54 Å, lies 0.1 meV per Ce lower. That is so slight that parallel spins are shown by convention.", "Beside the open 4f shell of trivalent Ce, the gap in r²SCAN+rVV10 usually opens at the 4f levels, and one of this size was typically a third of HSE06's in our tests."]}}